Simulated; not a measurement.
{"material": "Fm-3m PbSe(100) on F-43m AlAs(110)", "family": "junctions of semiconductors and insulators", "design": {"substrate": "AlAs", "film": "PbSe", "fit": 1}, "method": "One abrupt interface between two stoichiometric slabs in vacuum, at 0 K, with the film strained to the substrate. Indices are on the axes of each space group's standard setting. Each crystal was relaxed beforehand in r²SCAN+rVV10 in VASP. The learned potential PET-MAD ranked its faces and endings, and with D3 chose the arrangement, and but for magnetic metals and some other magnets set the film's thinning and inner displacements and each slab's far face, which DFT holds as they are. r²SCAN+rVV10 in our DFT code (PAW, 480 eV, dipole correction) relaxed up to 6 Å on each side of the interface, and the same atoms of each slab alone, for up to three pairs of endings. The values are those of the pair with the highest work of separation less the cost of its two cuts, which is the potential's. Band edges are those of the unstrained bulk crystals in HSE06, plus any spin–orbit shift, lined up by the atoms' potentials in each slab's middle, and followed to the interface along any field there. The spin–orbit shifts of PbSe are HSE06's own, on that build. They're how far the whole zone's edges move, against the mean potential, when the coupling is turned on. The spin–orbit shifts of AlAs are from r²SCAN in VASP.", "check_against_measurements": {"summary": "The valence offsets were compared with published measurements on 103 pairs, whatever face was measured, and the conduction offsets on 40, many of them derived from measured gaps. They were 0.91 and 0.93 eV off (root mean square). Half of the valence offsets were within 0.38 eV, but 19 missed by over 1 eV, and the worst by 3.9 eV. Sorted afterwards, those with a face that is said to be made neutral by a partly filled plane, or with a warning of a field, did no better than predicting no change, and those with a gap of over 6 eV were about 1.2 eV off. The work and the dipole are unchecked. About a fifth of the library was added after this comparison: most of its magnets, ordered alloys and semimetals, every crystal of over 24 atoms, and those with Pr, Nd or a noble gas.", "properties": {"valence offset": {"bar": "missed, with a mean error in a change of 0.92 eV, against a bar of 0.35 and 1.76 for predicting no change", "least_change_taken_as_resolved": "0.95 eV"}, "conduction offset": {"bar": "missed, with a mean error in a change of 0.70 eV, against a bar of 0.35 and 1.42 for predicting no change", "least_change_taken_as_resolved": "0.95 eV"}}}, "known_limit": "Our DFT code often warns that a k-mesh, which is shifted off Γ, lacks the crystal's symmetry. For 107 bulk crystals with that warning, the HSE06 gaps were within 0.1 eV of VASP's. Its effect on the slabs is untested.", "warnings": ["Nothing tests how far the two crystals would react in time, or whether this interface could be grown. Other faces, endings or oxygen contents can give very different values."], "caution": "Some of these results are doubtful; see the notes after them.", "substrate": {"formula": "AlAs", "space_group": "F-43m", "lattice_lengths_A": [5.667, 5.667, 5.667], "face": "(110)", "cells_in_the_ending": 1, "outer_planes_before_relaxing": "AlAs, AlAs at 2.0 Å", "on_the_relaxed_bare_face": "each element's outermost atom lies at a depth of 0.0 Å for As and 0.7 Å for Al", "hse06_gap_eV": 1.98, "r2scan_rvv10_gap_without_spin_orbit_coupling_eV": 1.76, "spin_orbit_coupling_included": true, "bare_ionisation_energy_eV": 5.74, "bare_electron_affinity_eV": 3.76}, "film": {"formula": "PbSe", "space_group": "Fm-3m", "lattice_lengths_A": [6.145, 6.145, 6.145], "face": "(100)", "cells_in_the_ending": 1, "outer_planes_before_relaxing": "PbSe, PbSe at 3.1 Å", "on_the_relaxed_bare_face": "each element's outermost atom lies at a depth of 0.0 Å for Se and 0.1 Å for Pb", "note": "The lattice lengths are the unstrained crystal's, and the bare levels the strained film's.", "hse06_gap_eV": 0.15, "r2scan_rvv10_gap_without_spin_orbit_coupling_eV": 0.57, "spin_orbit_coupling_included": true, "bare_ionisation_energy_eV": 4.52, "bare_electron_affinity_eV": 4.37}, "fit": "6 cells of PbSe(100) on 5 of AlAs(110), with [01-3] along [1-11], in 113.6 Å² and 186 atoms; the film is strained by +3.1% and −2.8% in the plane and +0.2% along its normal", "values": {"valence_offset_eV": 0.55, "conduction_offset_eV": -1.28, "work_of_separation_J_per_m2": 0.63, "shortest_distance_across_A": 2.41, "interface_dipole_eV": -0.67, "alignment": "straddling (type I), with the lower conduction edge in PbSe and the higher valence edge in PbSe"}, "standard_errors": {}, "definitions": {"valence_offset_eV": "The film's valence edge less the substrate's.", "conduction_offset_eV": "The film's conduction edge less the substrate's.", "work_of_separation_J_per_m2": "The energy to part the interface into two relaxed slabs, with the film still strained.", "shortest_distance_across_A": "The shortest distance between an atom of the substrate and one of the film.", "interface_dipole_eV": "How far joining raises the film's levels against the substrate's, from where a common vacuum level puts them."}, "search": ["the learned potential PET-MAD, with D3's dispersion, relaxed 32 placings, and has a work of separation of 0.64 J/m² for this one", "AlAs ends, before relaxing and in one cell of its face, in AlAs, AlAs at 2.0 Å", "PbSe ends, before relaxing and in one cell of its face, in PbSe, PbSe at 3.1 Å"], "other_endings": [], "bonding": "shortest distance across 2.41 Å (Se–Al, the film's atom first); contacts within 1.17 times their covalent radii and 0.7 Å of both atoms' shortest: Se–Al 3.5 per nm² at 2.41–2.45 Å, Pb–As 4.4 per nm² at 2.81–3.02 Å, Pb–Al 0.9 per nm² at 2.83 Å", "structure": {"cell_A": [[-8.015, 5.667, 0.0], [-4.007, -11.334, 0.0], [0.0, 0.0, 56.0]], "symbols": "Al As Al As Al As Al As Al As Al As Al As Al As Al As Al As Al As Al As Al As Al As Al As Al As Al As Al As Al As Al As Al As Al As Al As Al As Al As Al As Al As Al As Al As Al As Al As Al As Al As Al As Al As Al As Al As Al As Al As Al As Al As Al As Al As Al As Al As Pb Se Pb Se Pb Se Pb Se Pb Se Pb Se Pb Se Pb Se Pb Se Pb Se Pb Se Pb Se Pb Se Pb Se Pb Se Pb Se Pb Se Pb Se Pb Se Pb Se Pb Se Pb Se Pb Se Pb Se Pb Se Pb Se Pb Se Pb Se Pb Se Pb Se Pb Se Pb Se Pb Se Pb Se Pb Se Pb Se Pb Se Pb Se Pb Se Pb Se Pb Se Pb Se Pb Se Pb Se Pb Se Pb Se Pb Se Pb Se", "substrate_atoms": 90, "positions_from_the_learned_potential_A": [[-8.02, -6.1, 8.26], [-6.01, -1.59, 7.58], [-6.01, -2.82, 9.71], [-8.02, -4.24, 9.82], [-8.01, -5.68, 11.82], [-6.01, -1.44, 11.78], [-6.01, -2.83, 13.8], [-8.01, -4.25, 13.8], [-8.01, -5.67, 15.81], [-6.01, -1.42, 15.81], [-6.01, -2.83, 17.81], [-8.01, -4.25, 17.81], [-8.01, -5.68, 19.77], [-6.02, -1.41, 19.82], [-5.99, -2.8, 21.84], [-8.02, -4.2, 21.73], [-8.01, -6.02, 23.3], [-6.04, -1.33, 23.8], [-8.02, -0.43, 8.26], [-6.01, 4.08, 7.58], [-6.01, 2.85, 9.71], [-8.02, 1.43, 9.82], [-8.01, -0.01, 11.82], [-6.01, 4.22, 11.78], [-6.01, 2.83, 13.8], [-8.01, 1.42, 13.8], [-8.01, 0.0, 15.81], [-10.02, -7.08, 15.81], [-6.01, 2.83, 17.81], [-8.01, 1.42, 17.81], [-8.04, -0.01, 19.8], [-6.01, 4.25, 19.81], [-6.02, 2.74, 21.73], [-8.06, 1.41, 21.8], [-8.12, -0.05, 23.76], [-6.02, 4.08, 23.74], [-4.01, -6.1, 8.26], [-2.01, -1.59, 7.58], [-2.0, -2.82, 9.71], [-4.01, -4.24, 9.82], [-4.01, -5.68, 11.82], [-2.0, -1.44, 11.78], [-2.0, -2.83, 13.8], [-4.01, -4.25, 13.8], [-4.01, -5.67, 15.81], [-2.0, -1.42, 15.81], [-2.0, -2.83, 17.81], [-4.01, -4.25, 17.81], [-4.0, -5.66, 19.81], [-2.0, -1.41, 19.81], [-2.0, -2.8, 21.82], [-4.0, -4.21, 21.8], [-4.01, -5.63, 23.76], [-2.0, -1.41, 23.84], [-4.01, -0.43, 8.26], [-6.01, -7.25, 7.58], [-6.01, -8.49, 9.71], [-4.01, 1.43, 9.82], [-4.01, -0.01, 11.82], [-6.01, -7.11, 11.78], [-6.01, -8.5, 13.8], [-4.01, 1.42, 13.8], [-4.01, 0.0, 15.81], [-6.01, -7.08, 15.81], [-6.01, -8.5, 17.81], [-4.01, 1.42, 17.81], [-4.0, -0.02, 19.79], [-6.0, -7.09, 19.82], [-5.96, -8.53, 21.81], [-3.97, 1.42, 21.78], [-4.0, 0.04, 23.77], [-5.96, -7.13, 23.82], [-8.02, 5.24, 8.26], [-10.02, -1.59, 7.58], [-10.02, -2.82, 9.71], [-4.01, -9.91, 9.82], [-8.01, 5.65, 11.82], [-10.02, -1.44, 11.78], [-10.02, -2.83, 13.8], [-4.01, -9.92, 13.8], [-4.01, -11.33, 15.81], [-10.02, -1.42, 15.81], [-10.02, -2.83, 17.81], [-4.01, -9.92, 17.81], [-12.02, -5.67, 19.82], [-10.04, -1.43, 19.83], [-10.08, -2.83, 21.85], [-4.0, -9.98, 21.87], [-7.96, 5.59, 23.88], [-10.08, -1.47, 23.87], [-7.38, -1.75, 48.39], [-4.35, -2.69, 48.42], [-4.36, -2.69, 45.52], [-7.36, -1.74, 45.51], [-7.37, -1.74, 42.31], [-4.36, -2.68, 42.31], [-4.36, -2.68, 39.24], [-7.37, -1.74, 39.24], [-7.37, -1.74, 36.16], [-4.36, -2.68, 36.16], [-4.36, -2.68, 33.08], [-7.37, -1.74, 33.08], [-7.24, -1.72, 30.16], [-4.45, -2.67, 30.06], [-5.48, -1.85, 26.49], [-7.96, -2.67, 27.37], [-9.38, -7.41, 48.39], [-6.35, -8.36, 48.42], [-6.36, -8.36, 45.52], [-9.37, -7.41, 45.51], [-9.37, -7.41, 42.31], [-6.36, -8.35, 42.31], [-6.36, -8.35, 39.24], [-9.37, -7.41, 39.24], [-9.37, -7.41, 36.16], [-6.36, -8.35, 36.16], [-6.36, -8.35, 33.08], [-9.37, -7.41, 33.08], [-9.14, -7.35, 30.04], [-6.37, -8.38, 30.13], [-5.9, -8.28, 26.44], [-7.92, -6.47, 27.34], [-3.37, -9.3, 48.39], [-8.35, -4.58, 48.42], [-8.36, -4.58, 45.52], [-3.36, -9.3, 45.51], [-3.36, -9.3, 42.31], [-8.37, -4.57, 42.31], [-8.37, -4.57, 39.24], [-3.36, -9.3, 39.24], [-3.36, -9.3, 36.16], [-8.37, -4.57, 36.16], [-8.37, -4.57, 33.08], [-3.36, -9.3, 33.08], [-11.28, -3.68, 30.15], [-8.47, -4.53, 30.29], [-8.86, -4.51, 25.59], [-11.57, -4.89, 26.11], [-5.37, -5.52, 48.39], [-2.34, -6.47, 48.42], [-2.35, -6.47, 45.52], [-5.36, -5.52, 45.51], [-5.36, -5.52, 42.31], [-2.36, -6.46, 42.31], [-2.36, -6.46, 39.24], [-5.36, -5.52, 39.24], [-5.36, -5.52, 36.16], [-2.36, -6.46, 36.16], [-2.36, -6.46, 33.08], [-5.36, -5.52, 33.08], [-5.32, -5.49, 30.08], [-2.48, -6.42, 30.04], [-10.2, -1.04, 26.81], [-4.23, -4.46, 25.91], [-1.36, -3.63, 48.39], [-6.35, 1.09, 48.42], [-6.36, 1.09, 45.52], [-1.35, -3.63, 45.51], [-1.36, -3.63, 42.31], [-6.36, 1.09, 42.31], [-6.36, 1.09, 39.24], [-1.36, -3.63, 39.24], [-1.36, -3.63, 36.16], [-6.36, 1.09, 36.16], [-6.36, 1.09, 33.08], [-1.36, -3.63, 33.08], [-9.17, 2.02, 30.15], [-6.42, 1.13, 30.05], [-5.96, 3.07, 26.42], [-8.24, 0.94, 26.0], [-3.37, 0.14, 48.39], [-0.34, -0.8, 48.42], [-0.35, -0.8, 45.52], [-3.36, 0.15, 45.51], [-3.36, 0.15, 42.31], [-0.35, -0.8, 42.31], [-0.35, -0.8, 39.24], [-3.36, 0.15, 39.24], [-3.36, 0.15, 36.16], [-0.35, -0.8, 36.16], [-0.35, -0.8, 33.08], [-3.36, 0.15, 33.08], [-3.23, 0.12, 30.12], [-0.43, -0.79, 30.1], [-2.06, -2.63, 26.37], [-3.93, 1.09, 25.97]], "relaxed_positions_A": [[-8.02, -6.1, 8.26], [-6.01, -1.59, 7.58], [-6.01, -2.82, 9.71], [-8.02, -4.24, 9.82], [-8.01, -5.68, 11.82], [-6.01, -1.44, 11.78], [-6.01, -2.83, 13.8], [-8.01, -4.25, 13.8], [-8.01, -5.67, 15.81], [-6.01, -1.42, 15.81], [-6.01, -2.83, 17.81], [-8.01, -4.25, 17.81], [-8.01, -5.68, 19.78], [-6.02, -1.41, 19.82], [-5.99, -2.8, 21.84], [-8.02, -4.19, 21.73], [-8.01, -5.99, 23.33], [-6.04, -1.34, 23.8], [-8.02, -0.43, 8.26], [-6.01, 4.08, 7.58], [-6.01, 2.85, 9.71], [-8.02, 1.43, 9.82], [-8.01, -0.01, 11.82], [-6.01, 4.22, 11.78], [-6.01, 2.83, 13.8], [-8.01, 1.42, 13.8], [-8.01, 0.0, 15.81], [-10.02, -7.08, 15.81], [-6.01, 2.83, 17.81], [-8.01, 1.42, 17.81], [-8.04, -0.01, 19.82], [-6.01, 4.24, 19.81], [-6.02, 2.74, 21.75], [-8.05, 1.4, 21.83], [-8.13, -0.06, 23.81], [-6.02, 4.09, 23.75], [-4.01, -6.1, 8.26], [-2.01, -1.59, 7.58], [-2.0, -2.82, 9.71], [-4.01, -4.24, 9.82], [-4.01, -5.68, 11.82], [-2.0, -1.44, 11.78], [-2.0, -2.83, 13.8], [-4.01, -4.25, 13.8], [-4.01, -5.67, 15.81], [-2.0, -1.42, 15.81], [-2.0, -2.83, 17.81], [-4.01, -4.25, 17.81], [-4.01, -5.65, 19.82], [-1.99, -1.42, 19.81], [-1.99, -2.8, 21.84], [-4.0, -4.21, 21.81], [-4.01, -5.64, 23.78], [-2.0, -1.41, 23.85], [-4.01, -0.43, 8.26], [-6.01, -7.25, 7.58], [-6.01, -8.49, 9.71], [-4.01, 1.43, 9.82], [-4.01, -0.01, 11.82], [-6.01, -7.11, 11.78], [-6.01, -8.5, 13.8], [-4.01, 1.42, 13.8], [-4.01, 0.0, 15.81], [-6.01, -7.08, 15.81], [-6.01, -8.5, 17.81], [-4.01, 1.42, 17.81], [-4.0, -0.02, 19.81], [-6.0, -7.09, 19.82], [-5.96, -8.52, 21.82], [-3.96, 1.42, 21.79], [-4.0, 0.05, 23.81], [-5.96, -7.12, 23.83], [-8.02, 5.24, 8.26], [-10.02, -1.59, 7.58], [-10.02, -2.82, 9.71], [-4.01, -9.91, 9.82], [-8.01, 5.65, 11.82], [-10.02, -1.44, 11.78], [-10.02, -2.83, 13.8], [-4.01, -9.92, 13.8], [-4.01, -11.33, 15.81], [-10.02, -1.42, 15.81], [-10.02, -2.83, 17.81], [-4.01, -9.92, 17.81], [-12.02, -5.67, 19.83], [-10.03, -1.43, 19.82], [-10.08, -2.82, 21.85], [-4.0, -9.97, 21.87], [-7.95, 5.59, 23.9], [-10.09, -1.49, 23.89], [-7.37, -1.75, 48.38], [-4.34, -2.7, 48.4], [-4.35, -2.69, 45.5], [-7.36, -1.75, 45.49], [-7.36, -1.74, 42.3], [-4.35, -2.69, 42.3], [-4.35, -2.69, 39.22], [-7.36, -1.74, 39.22], [-7.36, -1.74, 36.14], [-4.35, -2.69, 36.14], [-4.35, -2.69, 33.06], [-7.36, -1.74, 33.06], [-7.24, -1.71, 30.17], [-4.43, -2.67, 30.01], [-5.5, -1.85, 26.51], [-8.0, -2.68, 27.37], [-9.37, -7.42, 48.38], [-6.34, -8.36, 48.4], [-6.35, -8.36, 45.5], [-9.36, -7.41, 45.49], [-9.36, -7.41, 42.3], [-6.36, -8.36, 42.3], [-6.36, -8.36, 39.22], [-9.36, -7.41, 39.22], [-9.36, -7.41, 36.14], [-6.36, -8.36, 36.14], [-6.36, -8.36, 33.06], [-9.36, -7.41, 33.06], [-9.15, -7.37, 30.06], [-6.35, -8.38, 30.08], [-5.9, -8.28, 26.46], [-7.91, -6.47, 27.31], [-3.36, -9.31, 48.38], [-8.34, -4.59, 48.4], [-8.36, -4.58, 45.5], [-3.35, -9.3, 45.49], [-3.35, -9.3, 42.3], [-8.36, -4.58, 42.3], [-8.36, -4.58, 39.22], [-3.35, -9.3, 39.22], [-3.35, -9.3, 36.14], [-8.36, -4.58, 36.14], [-8.36, -4.58, 33.06], [-3.35, -9.3, 33.06], [-11.27, -3.7, 30.14], [-8.45, -4.54, 30.26], [-8.85, -4.48, 25.57], [-11.56, -4.87, 26.11], [-5.36, -5.53, 48.38], [-2.33, -6.47, 48.4], [-2.34, -6.47, 45.5], [-5.35, -5.52, 45.49], [-5.36, -5.52, 42.3], [-2.35, -6.47, 42.3], [-2.35, -6.47, 39.22], [-5.36, -5.52, 39.22], [-5.36, -5.52, 36.14], [-2.35, -6.47, 36.14], [-2.35, -6.47, 33.06], [-5.36, -5.52, 33.06], [-5.34, -5.48, 30.08], [-2.46, -6.41, 30.01], [-10.25, -1.04, 26.87], [-4.24, -4.44, 25.91], [-1.36, -3.64, 48.38], [-6.34, 1.08, 48.4], [-6.35, 1.09, 45.5], [-1.34, -3.64, 45.49], [-1.35, -3.63, 42.3], [-6.36, 1.09, 42.3], [-6.36, 1.09, 39.22], [-1.35, -3.63, 39.22], [-1.35, -3.63, 36.14], [-6.36, 1.09, 36.14], [-6.36, 1.09, 33.06], [-1.35, -3.63, 33.06], [-9.18, 2.04, 30.13], [-6.4, 1.12, 30.0], [-5.97, 3.11, 26.44], [-8.24, 0.9, 26.06], [-3.36, 0.14, 48.38], [-0.33, -0.81, 48.4], [-0.34, -0.8, 45.5], [-3.35, 0.14, 45.49], [-3.35, 0.15, 42.3], [-0.35, -0.8, 42.3], [-0.35, -0.8, 39.22], [-3.35, 0.15, 39.22], [-3.35, 0.15, 36.14], [-0.35, -0.8, 36.14], [-0.35, -0.8, 33.06], [-3.35, 0.15, 33.06], [-3.23, 0.13, 30.11], [-0.41, -0.79, 30.05], [-2.05, -2.62, 26.39], [-3.93, 1.08, 26.0]], "largest_force_eV_per_A": 0.06}, "notes_on_the_results": {"warnings": ["Spin–orbit coupling may close or invert PbSe's gap, so its edges may be out by a few tenths of an eV.", "The joined cell has rearranged, moving an atom of Pb in PbSe by 2.5 Å, and another search could end elsewhere.", "The crystals have begun to react or mix, and the values include that. These atoms have lost at least half of their shortest bonds to their own crystal, and are bonded to the other: 1 Pb of PbSe (from Se to As).", "The comparison with measurements had no search of the whole zone, and took every spin–orbit shift from r²SCAN, so it doesn't test how the edges of PbSe are found here."]}, "run_times": ["structure search with the learned potential PET-MAD and D3 (186 atoms): 342 s on 16 vCPUs (AMD EPYC).", "r²SCAN+rVV10 potentials and edges of a bulk crystal in our DFT code, 2 runs (2 atoms): 4 s each on 16 vCPUs (AMD EPYC).", "HSE06 band edges of a bulk crystal in our DFT code, 2 runs (2 atoms): 6 s each on 16 vCPUs (AMD EPYC).", "r²SCAN+rVV10 relaxation of a slab in our DFT code, 3 runs (90 to 186 atoms): 116 to 1,005 s each on 16 vCPUs (AMD EPYC, Intel Xeon).", "r²SCAN+rVV10 single point of a slab in our DFT code, 3 runs (90 to 186 atoms): 28 to 383 s each on 16 vCPUs (AMD EPYC, Intel Xeon).", "HSE06 band edges of AlAs, at listed points and over the zone, in our DFT code (2 atoms): 8 s on 16 vCPUs (AMD EPYC).", "HSE06 band edges of PbSe, at listed points and over the zone, in our DFT code (2 atoms): 9 s on 16 vCPUs (Intel Xeon).", "HSE06 band edges of PbSe over the zone, without and with spin–orbit coupling, each started from r²SCAN, in our DFT code (2 atoms): 41 s on 16 vCPUs (Intel Xeon)."]}